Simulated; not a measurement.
{"material": "Fm-3m VN(100) on P4/nmm NdOBr(001)", "family": "metals on semiconductors and insulators", "design": {"substrate": "NdOBr", "film": "VN", "fit": 1}, "method": "One abrupt interface between two stoichiometric slabs in vacuum, at 0 K, with the film strained to the substrate. Indices are on the axes of each space group's standard setting. Each crystal was relaxed beforehand in r²SCAN+rVV10 in VASP. The learned potential PET-MAD ranked its faces and endings, and with D3 chose the arrangement, and but for magnetic metals and some other magnets set the film's thinning and inner displacements and each slab's far face, which DFT holds as they are. r²SCAN+rVV10 in our DFT code (PAW, 480 eV, dipole correction) relaxed up to 6 Å on each side of the interface, and the same atoms of each slab alone, for up to three pairs of endings. The values are those of the pair with the highest work of separation less the cost of its two cuts, which is the potential's less what the bare slabs gain in DFT. Band edges are those of the unstrained bulk crystals in HSE06, plus any spin–orbit shift from r²SCAN in VASP, lined up by the atoms' potentials in each slab's middle, and followed to the interface along any field there.", "check_against_measurements": {"summary": "The barriers were compared with published measurements on 249 pairs, whatever face was measured and with a pair's two barriers related by its measured gap, and were 0.45 eV off for electrons and 0.53 for holes (root mean square), with the largest misses on wide gaps. Their differences between two substrates under one metal beat predicting none, though for electrons only narrowly without the gaps of over 5 eV, but those between two metals on one substrate didn't: they were 0.44 eV off against 0.38, though 70% of those measured at 0.2 eV or more had the right sign. The works were compared with those of 62 pairs, mostly from liquid drops on ceramics or glass and then raised by 28% (the median by which the solid metals' calculated surface energies exceed their liquids' measured surface tensions), and were 0.76 J/m² too high on average, most of all on nitrides, SiC and diamond, and their differences were worse than predicting none (1.04 against 0.54 J/m²). The dipole is unchecked. Where two metals' barriers were calculated to differ by 0.65 eV or more, the measured difference was typically a third of that, so a ranking of metals is the calculation's, and may not hold in real contacts. The 25 electron barriers that were calculated at 0.6 eV or less, with 1.5 eV or more for holes, were 0.5 eV too low on average. About a fifth of the library was added after this comparison: most of its magnets, ordered alloys and semimetals, every crystal of over 24 atoms, and those with Pr, Nd or a noble gas. Eleven electron barriers with those metals, seven of them Cr's, were then 0.77 eV off, or 0.43 without Cr on BN, which was 2.2 eV too low. Three more were stopped unfinished.", "properties": {"electron barrier": {"bar": "missed, with an error in a change of substrate of 0.63 eV, against a bar of 0.40 and 1.31 for predicting no change", "least_change_taken_as_resolved": "0.65 eV"}, "hole barrier": {"bar": "missed, with an error in a change of substrate of 0.80 eV, against a bar of 0.40 and 1.71 for predicting no change", "least_change_taken_as_resolved": "0.8 eV"}}, "failed": {"a barrier's change between two metals on one substrate": "an error of 0.44 eV, against a bar of 0.40 and 0.38 for predicting no change", "work of separation": "an error in a change of 1.04 J/m², against a bar of 0.45 and 0.54 for predicting no change"}}, "known_limit": "Against measurements of liquid metals on crystals with a gap, this method's works of separation did worse than predicting no change. They are those of ideal, clean faces, and can be many times the measured ones, above all on diamond, SiC and nitrides.", "warnings": ["VN is taken to have no magnetic order, and so has no spin here, whether or not r²SCAN would give it a moment.", "The 4f electrons of Nd are held in the core, as for a trivalent atom, by pslibrary's PAW files with an added f projector that was set by agreement with VASP.", "In real NdOBr, 4f levels can lie inside this gap, which may then be narrower by half an eV or more, and neither code has them.", "Nothing tests how far the two crystals would react in time, or whether this interface could be grown. Other faces, endings or oxygen contents can give very different values."], "substrate": {"formula": "NdOBr", "space_group": "P4/nmm", "lattice_lengths_A": [4.047, 4.047, 7.501], "face": "(001)", "cells_in_the_ending": 1, "outer_planes_before_relaxing": "Br, Nd at 1.5 Å, O₂ at 2.7 Å", "on_the_relaxed_bare_face": "each element's outermost atom lies at a depth of 0.0 Å for Br, 1.6 Å for Nd and 2.8 Å for O", "hse06_gap_eV": 5.5, "r2scan_rvv10_gap_without_spin_orbit_coupling_eV": 4.92, "spin_orbit_coupling_included": true, "bare_ionisation_energy_eV": 7.71, "bare_electron_affinity_eV": 2.22}, "film": {"formula": "VN", "space_group": "Fm-3m", "lattice_lengths_A": [4.099, 4.099, 4.099], "face": "(100)", "cells_in_the_ending": 1, "outer_planes_before_relaxing": "VN, VN at 2.0 Å", "on_the_relaxed_bare_face": "each element's outermost atom lies at a depth of 0.0 Å for N and 0.3 Å for V", "note": "The lattice lengths are the unstrained crystal's, and the bare levels the strained film's.", "bare_work_function_eV": 3.87}, "fit": "2 cells of VN(100) on 1 of NdOBr(001), with [010] along [100], in 16.4 Å² and 42 atoms; the film is strained by −1.3% and −1.3% in the plane and +0.9% along its normal", "values": {"electron_barrier_eV": 1.29, "hole_barrier_eV": 4.2, "work_of_separation_J_per_m2": 0.41, "shortest_distance_across_A": 3.04, "interface_dipole_eV": 0.36}, "standard_errors": {}, "definitions": {"electron_barrier_eV": "The substrate's conduction edge less the Fermi level.", "hole_barrier_eV": "The Fermi level less the substrate's valence edge.", "work_of_separation_J_per_m2": "The energy to part the interface into two relaxed slabs, with the film still strained.", "shortest_distance_across_A": "The shortest distance between an atom of the substrate and one of the film.", "interface_dipole_eV": "How far joining raises the film's levels against the substrate's, from where a common vacuum level puts them."}, "search": ["the learned potential PET-MAD, with D3's dispersion, relaxed 32 placings, and has a work of separation of 0.69 J/m² for this one", "NdOBr ends, before relaxing and in one cell of its face, in Br, Nd at 1.5 Å, O₂ at 2.7 Å", "VN ends, before relaxing and in one cell of its face, in VN, VN at 2.0 Å", "the potential has no spin, and was given La in place of Nd"], "other_endings": [], "bonding": "shortest distance across 3.04 Å (V–Br, the film's atom first); contacts within 1.17 times their covalent radii and 0.7 Å of both atoms' shortest: V–Br 6.1 per nm² at 3.04 Å", "structure": {"cell_A": [[4.047, 0.0, 0.0], [0.0, 4.047, 0.0], [0.0, 0.0, 48.0]], "symbols": "Br Nd O O Nd Br Br Nd O O Nd Br Br Nd O O Nd Br V N V N V N V N V N V N V N V N V N V N V N V N", "substrate_atoms": 18, "positions_from_the_learned_potential_A": [[2.02, 0.0, 7.03], [0.0, 2.02, 8.66], [0.0, 0.0, 9.9], [2.03, 2.02, 9.9], [2.02, 0.0, 11.14], [0.0, 2.02, 12.67], [2.02, 0.0, 14.78], [0.0, 2.02, 16.3], [0.0, 0.0, 17.48], [2.02, 2.02, 17.48], [2.02, 0.0, 18.66], [0.0, 2.02, 20.17], [2.02, 0.0, 22.28], [0.0, 2.02, 23.76], [0.0, 0.0, 25.04], [2.03, 2.02, 25.04], [2.03, 0.0, 26.23], [0.0, 2.02, 27.84], [2.09, 1.83, 40.71], [0.07, 1.83, 40.97], [2.1, 3.85, 38.9], [2.1, 1.83, 38.77], [2.09, 1.83, 36.73], [2.09, 3.86, 36.73], [1.96, 4.03, 34.81], [2.13, 1.98, 34.65], [2.18, 1.98, 32.5], [2.02, 3.99, 32.65], [2.06, 3.99, 30.73], [2.03, 1.99, 30.49], [0.07, 3.86, 40.71], [2.1, 3.86, 40.97], [0.07, 1.83, 38.9], [0.08, 3.85, 38.77], [0.07, 3.86, 36.73], [0.07, 1.83, 36.73], [0.15, 1.99, 34.79], [4.04, 4.0, 34.65], [4.02, 3.94, 32.5], [0.11, 1.94, 32.65], [4.02, 2.08, 30.64], [0.03, 0.0, 30.48]], "relaxed_positions_A": [[2.02, 0.0, 7.03], [0.0, 2.02, 8.66], [0.0, 0.0, 9.9], [2.03, 2.02, 9.9], [2.02, 0.0, 11.14], [0.0, 2.02, 12.67], [2.02, 0.0, 14.78], [0.0, 2.02, 16.3], [0.0, 0.0, 17.48], [2.02, 2.02, 17.48], [2.02, 0.0, 18.66], [0.0, 2.02, 20.17], [2.02, 0.0, 22.28], [0.0, 2.02, 23.79], [0.0, -0.0, 24.98], [2.03, 2.02, 24.98], [2.03, -0.0, 26.15], [0.0, 2.02, 27.72], [1.97, 2.05, 40.78], [-0.05, 2.05, 41.04], [1.98, 4.07, 38.97], [1.98, 2.05, 38.84], [1.98, 2.05, 36.8], [1.98, 4.07, 36.8], [2.03, 4.08, 34.83], [1.94, 2.05, 34.73], [1.9, 2.05, 32.63], [2.03, 4.07, 32.71], [1.96, 4.06, 30.81], [1.99, 2.04, 30.52], [-0.05, 4.07, 40.78], [1.98, 4.08, 41.04], [-0.04, 2.04, 38.97], [-0.04, 4.07, 38.84], [-0.05, 4.07, 36.8], [-0.05, 2.05, 36.8], [-0.1, 2.01, 34.83], [4.04, 4.04, 34.73], [4.08, 4.07, 32.63], [-0.11, 2.05, 32.71], [4.03, 2.03, 30.77], [-0.05, 0.01, 30.53]], "largest_force_eV_per_A": 0.069}, "run_times": ["structure search with the learned potential PET-MAD and D3 (42 atoms): 104 s on 16 vCPUs (AMD EPYC).", "r²SCAN+rVV10 potentials and edges of a bulk crystal in our DFT code (6 atoms): 9 s on 16 vCPUs (AMD EPYC).", "HSE06 band edges of a bulk crystal in our DFT code (6 atoms): 27 s on 16 vCPUs (AMD EPYC).", "r²SCAN+rVV10 relaxation of a slab in our DFT code, 3 runs (18 to 42 atoms): 51 to 184 s each on 16 vCPUs (Intel Xeon).", "r²SCAN+rVV10 single point of a slab in our DFT code, 3 runs (18 to 42 atoms): 16 to 68 s each on 16 vCPUs (Intel Xeon)."]}